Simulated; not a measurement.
{"formula": "YAu11In", "space_group": "C2/m", "property": "orbital make-up of the electronic states", "method": {"name": "r²SCAN, with Löwdin's projections of the states", "program": "our DFT code", "known_error": "In our tests on 61 crystals, our DFT code and VASP agreed within 0.05 eV on a centre and 1 point on a share nine times in ten, but another choice of orbitals often changes a share by 10 to 60% of itself, and typically moves a centre by 0.1 eV, or by 0.3 for an early metal's d and 0.7 for a metal's p."}, "notes": ["Our DFT code projects the states on free atoms' orbitals, made orthogonal by Löwdin's method, and our own script averages over energy, so counts and shares are approximate.", "A shell's centre is the mean energy of the middle 80% of its filled states, over all its element's atoms, and its marks are the means around their 10% and 90% points. Its count includes its share of the bonds, so a formally empty shell has one too.", "Energies are from the Fermi level, and states are counted down to −12 eV, or −17 for Y 4d, In 5s and In 5p. A shell may have gaps between its marks, so its centre is a mean and needn't be a level. Weight in a distant band can pull a mark far out, and the centre too.", "Densities of states are of both spins, and are converged to about 5%, except beside narrow peaks and in dips. Those at the Fermi level are averaged over about 0.1 eV, so beside a steep edge they take in its tail.", "The d shell of Y is wide enough to take in part of the neighbours' states, so its weight in the filled states and at the Fermi level can be too high.", "These states are calculated without spin–orbit coupling, which would split Au 5d and In 5p."], "caution": "Some of these results are doubtful; see the notes after them.", "values": {"filled_shells": {"Y 4d": {"electrons_per_atom": 1.9, "centre_eV": -3.26, "lower_mark_eV": -6.6, "upper_mark_eV": -0.3}, "Au 5d": {"electrons_per_atom": 9.7, "centre_eV": -4.52, "lower_mark_eV": -6.4, "upper_mark_eV": -2.7}, "In 5s": {"electrons_per_atom": 1.3, "centre_eV": -6.93, "lower_mark_eV": -9.4, "upper_mark_eV": -1.4}, "In 5p": {"electrons_per_atom": 2.6, "centre_eV": -4.26, "lower_mark_eV": -7.4, "upper_mark_eV": -0.7}}, "states_at_the_fermi_level_per_eV_per_atom": 0.32, "mean_states_per_eV_per_atom_in_ranges_from_the_fermi_level": {"−1.5 to 0 eV": 0.3, "−0.3 to 0 eV": 0.29, "0 to 0.3 eV": 0.32, "0 to 1.5 eV": 0.4}, "shares_at_the_fermi_level_percent": {"Au 5d": 23, "Y 4d": 16, "In 5p": 11, "In 5s": 2, "the rest": 48}, "states_at_the_fermi_level_per_eV_per_atom_of_its_element": {"Y 4d": 0.66, "Au 5d": 0.087, "In 5s": 0.094, "In 5p": 0.45}}, "structure": {"cell": {"a": 5.579, "b": 12.93, "c": 7.487, "beta": 111.23}, "sites": [["Y", "2a", 0, 0, 0], ["Au", "2c", 0, 0, 0.5], ["Au", "4e", 0.25, 0.25, 0], ["Au", "8j", 0.0986, 0.3939, 0.2109], ["Au", "8j", 0.1617, 0.1722, 0.3345], ["In", "2d", 0, 0.5, 0.5]], "relaxed_in": "r²SCAN", "starting_structure": "a guess, made by putting other elements into a known structure and scaling its cell"}, "ground_state": {"method": "r²SCAN", "program": "our DFT code", "energy_above_hull_meV_per_atom": 78, "magnetic_order": "none"}, "notes_on_the_results": {"notes": ["Within 1.5 eV of the Fermi level the density of states, per eV and atom and averaged over about 0.1 eV, is highest (0.51) at +0.60 eV. Within 1.5 eV of the Fermi level it is lowest (0.26) at −0.90 eV.", "The rest of the states lies in shells that aren't named, such as most elements' outer s, or in no orbital, as between the atoms. At the Fermi level it is so large that the named shells are a poor description. Most metals' empty p shells aren't projected on, so their neighbours' counts and shares take in part of that weight."]}, "run_times": {"this_property": ["Our DFT code, r²SCAN single point with density of states (13 atoms, 320 k-points, 1,960-point k-mesh for the density of states): 87 s on 16 vCPUs (Intel Xeon)."]}}